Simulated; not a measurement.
{"formula": "InPTe4", "space_group": "P-42c", "property": "lattice thermal conductivity", "of": {"temperature_K": 300}, "method": {"name": "harmonic phonons by finite displacements in r²SCAN+rVV10", "program": "Our DFT code for the forces and phonopy 4.13 for the interpolation, with our own scripts for the force constants and sums", "known_error": "In our tests of r²SCAN, 11 of 136 crystals with a measured structure had an imaginary mode, and in 7 crystals whose lowest mode was at 20i to 73i cm⁻¹, VASP's lay within 9 cm⁻¹ of it."}, "notes": ["The values leave out spin–orbit coupling.", "The remaining notes are on the crystal's structure and ground state.", "Without spin–orbit coupling, a narrow gap in r²SCAN+rVV10 of a compound of Sb, Te, Hg or Tl can be too wide as well as too narrow."], "caution": "Some of these results are doubtful; see the notes after them.", "structure": {"cell": {"a": 6.97, "c": 9.162}, "sites": [["In", "2a", 0, 0, 0.25], ["P", "2b", 0.5, 0, 0.25], ["Te", "8n", 0.1906, 0.2786, 0.5885]], "relaxed_in": "r²SCAN+rVV10", "starting_structure": "a guess, made by putting other elements into a structure that a learned potential had relaxed, and scaling its cell"}, "values": {"conductivity_W_per_m_K": null}, "ground_state": {"method": "r²SCAN+rVV10", "program": "our DFT code", "energy_above_hull_meV_per_atom": 132, "magnetic_order": "none"}, "notes_on_the_results": {"notes": ["No conductivity was calculated, since the Boltzmann equation needs every phonon to be real.", "There are imaginary modes at 3 of the 6 wavevectors that were calculated. The lowest calculated mode is 19i cm⁻¹ at M. It has 91% of its kinetic energy on Te, and moves the atoms mostly perpendicular to c. P moves furthest. So the crystal would probably distort at 0 K, unless zero-point motion prevents it. Heat can make such a structure stable, which harmonic phonons can't show.", "The remaining notes are on the crystal's structure and ground state.", "Another structure of this formula, one built by analogy with a form of InPS₄, in space group I-4, lies 15 meV per atom below the crystal."]}, "run_times": {"this_property": ["Our DFT code, r²SCAN+rVV10 single point, 48 runs: from 18 s (12 atoms, 6×6×6 k-mesh) to 2.4 min (24 atoms, 108 k-points) on 16 vCPUs (AMD EPYC), summing to 58 min.", "Our DFT code, r²SCAN DFPT permittivity and Born charges with their ground state (12 atoms, 96 k-points, further k-points of its own for the field's response): 52 s on 16 vCPUs (AMD EPYC).", "phonopy, phonon spectrum and thermal properties from given force constants (12 atoms): 3 s on 4 vCPUs (AMD EPYC).", "phonopy, phonon density of states from given force constants (12 atoms): 2 s on 4 vCPUs (AMD EPYC).", "Together these used 16 vCPU-hours."]}}